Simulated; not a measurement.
{"formula": "LaZrGe", "space_group": "I4/mmm", "property": "magnetic ground state among collinear orders", "method": {"name": "r²SCAN", "program": "dft", "known_error": "On metals with no moment on V to Ni or in an f shell in our tests, it told rightly whether a magnet has a net moment or is an antiferromagnet in 4 of 7, gave moments to 7 of 18 that have no magnetic order, and made weak magnets' moments several times too large. Its competing phases and elements may have used any of our builds. Put on one zero, their energies agreed within 0.13 meV per atom in nine of ten, but about one magnetic run in fifty ended in another state."}, "notes": ["The moments are spins alone, and a site's is that within a sphere whose radius is about 0.4 of its atom's shortest bond.", "The polarisation is averaged over about 0.1 eV.", "r²SCAN can give a metal moments that are too large, or that the real one lacks, and can choose the wrong order."], "caution": "Some of these results are doubtful; see the notes after them.", "values": {"magnetic_order": "ferromagnetic", "kind_of_order_is_decided_in_this_method": true, "net_moment_μB_per_formula_unit": 1.6, "magnetisation_T": 0.24, "site_moments_μB": {"La": 0.29, "Zr": 0.52, "Ge": -0.05}, "spin_polarisation_at_fermi_level_percent": 16, "list_of_orders": [{"order": "parallel spins", "energy_meV_per_magnetic_atom": 0}, {"order": "spins opposed in half of the Zr–Zr pairs at 4.30 Å (0.1 μB on La and 0.4 μB on only half of the Zr)", "energy_meV_per_magnetic_atom": 15.9}, {"order": "spins opposed in all of the La–La pairs at 5.98 Å (no moment on Zr)", "energy_meV_per_magnetic_atom": 18.5}]}, "structure": {"cell": {"a": 4.303, "c": 16.856}, "sites": [["La", "4e", 0, 0, 0.1773], ["Zr", "4c", 0, 0.5, 0], ["Ge", "4e", 0, 0, 0.3821]], "relaxed_in": "r²SCAN", "starting_structure": "a guess, made by putting other elements into a structure that a learned potential had relaxed, and scaling its cell"}, "ground_state": {"method": "r²SCAN", "program": "dft", "energy_above_hull_meV_per_atom": 38}, "notes_on_the_results": {"notes": ["By their coarse meshes of k-points, the list's energies can be several meV off.", "This is the lowest state found from 14 collinear starts. The list's distances and energies, per La or Zr atom, are from rougher runs with fewer k-points, on the structure relaxed from parallel spins. An order that turns over less often, as with two layers up and two down, or unevenly, as with one spin in four, lies closer to parallel spins, at +12.6 meV per La or Zr atom with the full k-points, but isn't counted as the best other state. The list leaves out further states, from +23 up."]}}